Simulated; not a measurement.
{"material": "amorphous Si₄₉Al₃₉Sr₁₂ oxynitride with 9% N", "family": "silicate, aluminate and oxynitride glasses", "design": {"Al": 39, "Mg": 0, "Sr": 12, "La": 0, "Y": 0, "Sc": 0, "Ta": 0, "Ti": 0, "nitrogen": 9}, "nominal_atomic_percent": {"Si": 18.76, "Al": 14.93, "Sr": 4.59, "O": 56.17, "N": 5.55}, "method": "One small cell of this glass, which a learned potential quenched from the melt. r²SCAN in the DFT code relaxed the atoms without spin, in a cell whose volume the potential had set, and HSE06 was run on the result. A gap lies between a cell's highest filled and lowest empty levels at Γ, so tail and defect states count. The formation energy is from the elements' crystals and O₂ and N₂ molecules, with no correction. The quench is many orders of magnitude faster than any real melt's, and the glass has no hydrogen or pores, so a deposited film may be denser or lighter. This composition may crystallise, unmix or lose nitrogen when it is really melted.", "check_against_measurements": "None of these values has been checked against measurements.", "atoms_in_the_cell": {"Al": 12, "N": 4, "O": 46, "Si": 15, "Sr": 4}, "shows_crystalline_order": false, "formation_energy_ev_per_atom": -2.872, "r2scan_gap_ev": 3.792, "hse06_gap_ev": 4.728, "relaxation": {"converged": true, "steps": 8, "energy_change_ev": -0.106, "largest_force_left_ev_per_angstrom": 0.029}, "structure_from_the_learned_potential": {"cubic_cell_side_angstrom": 10.338, "positions_angstrom": {"Al": [[6.184, 5.905, 3.025], [5.072, 4.132, 9.731], [7.783, 3.661, 4.198], [7.883, 4.171, 1.14], [1.044, 9.767, 6.264], [0.922, 3.808, 0.933], [6.265, 2.11, 1.743], [7.569, 5.799, 8.978], [5.608, 7.795, 7.858], [9.389, 1.882, 7.675], [6.106, 8.681, 4.761], [2.903, 5.091, 2.606]], "N": [[2.324, 3.374, 2.018], [1.506, 9.297, 1.621], [7.782, 1.072, 7.378], [1.594, 6.857, 9.03]], "O": [[7.461, 0.079, 9.847], [1.797, 5.824, 1.267], [3.843, 5.371, 9.924], [3.912, 7.352, 7.731], [6.974, 3.436, 2.662], [4.612, 5.362, 2.632], [7.089, 10.001, 5.188], [3.247, 8.975, 9.766], [6.302, 0.422, 2.255], [4.125, 9.414, 1.772], [4.754, 3.767, 7.984], [5.537, 1.82, 6.089], [0.499, 1.071, 6.907], [1.951, 9.087, 7.507], [9.43, 4.261, 4.471], [1.458, 4.201, 9.655], [0.475, 5.708, 6.169], [4.653, 9.589, 4.259], [2.942, 1.066, 0.54], [9.422, 0.312, 1.223], [4.864, 2.857, 0.769], [7.481, 5.459, 7.262], [6.301, 7.616, 3.414], [8.634, 6.91, 5.321], [6.119, 7.374, 6.095], [0.507, 8.351, 5.34], [5.383, 1.422, 8.693], [10.032, 8.652, 9.978], [5.909, 9.458, 7.845], [2.245, 5.909, 4.015], [3.127, 1.991, 7.064], [1.407, 3.289, 5.629], [7.836, 2.143, 4.908], [9.349, 8.247, 2.134], [9.632, 1.753, 9.376], [6.804, 5.15, 4.677], [7.538, 5.784, 1.894], [9.202, 6.138, 9.568], [6.528, 7.174, 9.181], [6.818, 4.509, 9.96], [1.982, 0.47, 5.143], [9.574, 3.49, 7.051], [9.771, 7.722, 7.594], [7.67, 2.305, 0.678], [9.633, 4.066, 1.395], [4.17, 1.555, 2.84]], "Si": [[10.241, 7.291, 9.117], [3.444, 2.275, 1.519], [1.834, 1.768, 6.113], [4.844, 0.052, 2.87], [2.25, 5.585, 10.008], [6.657, 0.391, 8.435], [10.24, 9.203, 1.213], [10.315, 4.142, 5.815], [4.716, 2.23, 7.436], [7.052, 1.121, 5.839], [2.833, 9.778, 0.779], [2.688, 8.112, 8.516], [10.035, 7.171, 6.115], [8.63, 1.126, 0.099], [7.265, 6.189, 5.878]], "Sr": [[2.502, 8.358, 3.687], [7.144, 8.315, 1.108], [9.949, 6.111, 2.813], [3.027, 5.293, 6.346]]}}, "structure_relaxed_by_dft": {"cubic_cell_side_angstrom": 10.338, "positions_angstrom": {"Al": [[6.192, 5.895, 3.013], [5.083, 4.159, 9.723], [7.755, 3.662, 4.216], [7.876, 4.159, 1.153], [1.03, 9.749, 6.265], [0.904, 3.734, 0.889], [6.225, 2.095, 1.808], [7.597, 5.796, 8.964], [5.613, 7.798, 7.862], [9.368, 1.866, 7.721], [6.115, 8.683, 4.737], [2.912, 5.102, 2.609]], "N": [[2.326, 3.387, 1.997], [1.52, 9.313, 1.55], [7.765, 1.071, 7.398], [1.605, 6.892, 9.066]], "O": [[7.436, 0.07, 9.851], [1.841, 5.872, 1.297], [3.848, 5.392, 9.917], [3.911, 7.35, 7.711], [6.934, 3.46, 2.682], [4.617, 5.368, 2.629], [7.094, 9.994, 5.195], [3.308, 9.016, 9.724], [6.348, 0.375, 2.284], [4.109, 9.441, 1.768], [4.761, 3.761, 7.976], [5.514, 1.785, 6.104], [0.475, 1.052, 6.93], [1.961, 9.094, 7.508], [9.401, 4.264, 4.487], [1.458, 4.235, 9.659], [0.445, 5.685, 6.19], [4.651, 9.587, 4.24], [2.948, 1.101, 0.519], [9.394, 0.289, 1.24], [4.877, 2.895, 0.751], [7.511, 5.45, 7.242], [6.308, 7.612, 3.399], [8.634, 6.918, 5.316], [6.125, 7.379, 6.095], [0.518, 8.32, 5.335], [5.347, 1.4, 8.702], [10.0, 8.675, 9.961], [5.896, 9.461, 7.827], [2.278, 5.916, 4.038], [3.104, 2.028, 7.058], [1.365, 3.263, 5.615], [7.811, 2.144, 4.922], [9.419, 8.211, 2.126], [9.611, 1.765, 9.43], [6.783, 5.16, 4.684], [7.572, 5.78, 1.913], [9.212, 6.158, 9.57], [6.535, 7.154, 9.163], [6.841, 4.516, 9.957], [1.973, 0.465, 5.162], [9.556, 3.462, 7.072], [9.764, 7.735, 7.589], [7.636, 2.288, 0.723], [9.634, 4.043, 1.373], [4.29, 1.598, 2.776]], "Si": [[10.238, 7.315, 9.115], [3.459, 2.305, 1.492], [1.803, 1.756, 6.134], [4.87, 0.044, 2.856], [2.253, 5.603, 10.045], [6.635, 0.382, 8.449], [10.252, 9.205, 1.194], [10.277, 4.121, 5.836], [4.699, 2.217, 7.448], [7.043, 1.117, 5.858], [2.852, 9.81, 0.733], [2.703, 8.121, 8.515], [10.028, 7.159, 6.119], [8.589, 1.114, 0.128], [7.268, 6.193, 5.873]], "Sr": [[2.479, 8.36, 3.61], [7.206, 8.296, 1.107], [9.988, 6.08, 2.792], [3.017, 5.284, 6.352]]}}, "run_times": ["a learned potential's quench at 7 K/ps in LAMMPS, 4 melts to a run, 4 runs (399 to 402 atoms): 2,707 to 3,146 s each on 4 vCPUs (Intel Xeon).", "a learned potential's quench of 6 small cells in LAMMPS (81 atoms): 184 s on 4 vCPUs (Intel Xeon).", "r²SCAN relaxation, 6 runs (78 to 81 atoms): 23 to 72 s each on 16 vCPUs (AMD EPYC, Intel Xeon).", "r²SCAN single point, 6 runs (78 to 81 atoms): 7 to 15 s each on 16 vCPUs (AMD EPYC, Intel Xeon).", "HSE06 single point, 6 runs (78 to 81 atoms): 20 to 43 s each on 16 vCPUs (AMD EPYC, Intel Xeon)."]}